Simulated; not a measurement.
{"film": "amorphous In–Ga oxide (In:Ga = 1:1)", "defect": "an added O₂ molecule", "series": "O₂ molecules in amorphous In–Ga oxide (In:Ga = 1:1), from site to site", "method": "Plane-wave PAW DFT in our DFT code, at the one k-point (¼, ¼, ¼) and at the film's own fixed lattice. r²SCAN found the structures, with the middle of a smooth cutoff at 330 eV in the searches and then at 540 eV. HSE06, DD-PBE0 and HISS are single points at those structures, at 510 eV. DD-PBE0 has 1/ε∞ = 0.275 of exact exchange, by the film's calculated ε∞, and HISS is a double range-separated hybrid. An even number of electrons was relaxed without spin, and then tested for a lower magnetic state in r²SCAN, but not in the hybrids. \"HSE06, relaxed\" is no single point, but has each structure converged again in HSE06. At each charge DFT relaxed starting structures about the site. Where a first round of those gave a form of the wanted sort, with an even number of electrons, a learned potential proposed more. The lowest form of that sort was taken, which needn't be the lowest in the cell. Where hops were searched, it then settled, step by step, into any lower minimum that it reaches with its charge kept, either over less than 0.2 eV or, if that minimum is no hop away, by a way no higher than its lowest hop. The film wasn't annealed about it. The two added O stay bonded: as a molecule at 0, a superoxide at −1 and a peroxide at −2. Unlike other even forms, the molecule was relaxed with spin, as a triplet, and has to keep at least 1.4 of its spin of 2 on its own atoms. Two separate added O may lie lower, and so may the charge −4, as two oxide ions. The first starts lay within about 3.5 Å of the chosen O, and were followed wherever they relaxed to. No dispersion correction was added, which would lower a molecule's energy in the film. Its turning and rattling are treated as harmonic vibrations, which is crude in a wide void. A hop moves the defect by over 1.5 Å, or changes which anions are bonded to each other. It keeps its charge all the way, and in r²SCAN has a barrier back of at least 0.15 eV. Ways on which the charge leaves for a band weren't aimed at, and don't count. A hop may only cross the void that it's in, and leaving that can take several times as much, so the lowest doesn't show how mobile it is. It starts beside its cell's widest void, so the barriers to leaving that are probably higher than those between narrower places. Only the triplet's moves to other voids were aimed at, and at most sites only to those in which the molecule has at least 1.6 of its spin. That shuts out narrow voids, and any where it shares its spin with the film's O. A way counts if it keeps 1.4 at every minimum, though it may have less at a saddle. Splitting, or bonding to the film's O as a singlet, may be easier. A hop's barrier is r²SCAN's highest saddle over the start, with no zero-point energy or correction for images. Where it has several, those within 0.1 eV of that one were tested too, and some lower ones, as where its prefactor is large. Its rate adds the waiting time over any of them that lengthens the wait by a quarter or more in some method. An untested one may still be the slowest. A rate is along that one way, and counts no time in any minimum but the start. A hop's end may fall further. A single hop may be undone, so these aren't the activation energies of diffusion. Climbing-image nudged elastic bands (NEBs) ran towards the likeliest neighbouring minima. A saddle was sought at each hump, and any that converged was relaxed down both sides, until saddles, or NEBs with no hump, joined the two ends, or a few rounds had run. The lowest hops found are given, with each sort of end in turn. Rates are from harmonic transition-state theory with quantum modes and no thermal expansion, times Skodje and Truhlar's tunnelling factor for a parabolic barrier. A prefactor is one saddle's rate divided by exp(−barrier/kT), so it includes the zero-point energy, which the barrier leaves out. Every method's rate has r²SCAN's prefactor, in which any other mode within 15 cm⁻¹ of zero counts as 15. The modes are the whole cell's, at the lower cutoff. Structures and charges are r²SCAN's. A way that was still unjoined after a few rounds of NEBs was dropped, unless those put it under every joined hop, in which case more were run. In, Ga and Zn count as bonded to O, F or N within 2.65, 2.35 and 2.5 Å, and to Cl within 0.35 more. Two anions are bonded within 2.1 Å, or 2.3 with Cl. A metal's count of O leaves out an added O₂. Its bond to O is broken or made if it passes that length by 0.15 Å on both sides.", "film's_making": "The film is modelled by 8 cubic, periodic and stoichiometric cells of 180 atoms, with no surface and no hydrogen of their own. A learned potential cooled each from a melt, at 10 K/ps from 1,900 to 700 K, at no pressure. r²SCAN relaxed the cells to zero pressure, though a cube keeps a shear stress of about 1 GPa, and aged them: it put a vacancy (neutral, and +2) or a proton at each O, or a hydride beside each metal atom, relaxed, undid that and relaxed again, and kept any form that was over 0.04 eV lower with no O–O or metal–metal bond. A wider search can still find lower ones. A sputtered or ALD film isn't made so, and its structure may differ.", "known_errors": "At 14 sites of seven such defects in two compositions, r²SCAN's search was repeated with about twice the starts and paths. Two, of F and Cl in an O's place, found lower starts and hadn't ended. Of the others' 14 lowest barriers, eight stayed within 0.05 eV, and six fell, by 3 to 23%, so a lower hop is often missed. Converged again in cells four times as large, in r²SCAN at the lower cutoff, 13 barriers moved by 0.06 eV (root mean square; 4% of their mean), and one of them by about 20%. Another, which moves 26 atoms, didn't converge there. At the same structures, 94 r²SCAN barriers, none of them O₂'s, differed in VASP by 0.05 eV (root mean square; 4% of their mean), and the oxide ion's by 9%. Against the RPA at the same structures, 131 barriers of F, Cl, N₂ and the oxide ion differed by 8% in r²SCAN, 4% in HSE06, 5% in DD-PBE0 and 14% in HISS (root mean squares, over their mean of 1.3 eV). These defects' prefactors weren't tested, and nor was the harmonic approximation.", "lab_check": "We know of no measured barrier or rate that is surely this defect's, so these values are unchecked.", "cell": {"atoms": "In36 Ga36 O108", "side_Å": 13.16, "film's_density_g/cm³": 6.02}, "site": "cell 8, site 135, an O that was chosen beside its cell's widest void", "charges": [{"charge": "0", "start": {"it_is": "a triplet O₂ molecule", "bonds": ["O–O at 1.214 Å"], "its_anions": [{"atom": "O", "its_metals_(and_how_many_O_each_has)": "none", "Bader_charge_e": -0.1, "spin": 0.87}, {"atom": "O", "its_metals_(and_how_many_O_each_has)": "none", "Bader_charge_e": -0.09, "spin": 0.87}]}, "other_charges'_lowest_forms,_with_electrons_at_the_conduction_edge": {"−1": {"away_Å": 0.8, "over_this_start,_with_that_move_but_no_barrier_eV": {"r²SCAN": -0.65, "HSE06": -0.91, "DD-PBE0": -1.32, "HISS": -1.43, "HSE06, relaxed": -0.94}}, "−2": {"away_Å": 1.1, "over_this_start,_with_that_move_but_no_barrier_eV": {"r²SCAN": -1.15, "HSE06": -1.57, "DD-PBE0": -2.38, "HISS": -2.48, "HSE06, relaxed": -1.65}}}, "search": "12 relaxations at neighbouring places, 7 NEBs and 9 saddles, some of which may be the same", "hops": [{"hop": "O₂ moves to another place", "its_move_Å": 3.63, "saddles_on_the_way": 1, "film's_change": {"furthest_move": "O by 4.20 Å", "move_over_0.5_Å": "6 O and 1 Ga", "bonds_made": "1 In–O and 1 Ga–O"}, "saddle": {"its_unstable_mode_moves_most": "O", "bonds": ["O–O at 1.239 Å"], "its_anions": [{"atom": "O", "its_metals_(and_how_many_O_each_has)": "none", "Bader_charge_e": -0.16, "spin": 0.8}, {"atom": "O", "its_metals_(and_how_many_O_each_has)": "none", "Bader_charge_e": -0.14, "spin": 0.82}], "atoms_within_3.5_Å_of_the_moving_O_xyz": "O 0.00 0.00 0.00; O -0.82 0.91 -0.22; O -0.93 -1.61 1.34; Ga 0.90 1.90 1.20; O 1.47 1.85 -0.58; O 0.83 -1.07 -2.13; Ga 1.46 0.66 -1.99; O -0.48 1.34 2.27; O -2.31 -0.40 -1.30; Ga -2.49 -1.20 0.42; Ga -1.02 -1.25 -2.35; In 0.19 -3.01 0.20; In -0.47 -0.61 3.16; O -1.25 -2.75 -1.33; O 1.99 -2.52 1.01", "imaginary_wavenumber_cm⁻¹": 55}, "end": {"it_is": "a triplet O₂ molecule", "bonds": ["O–O at 1.209 Å"], "its_anions": [{"atom": "O", "its_metals_(and_how_many_O_each_has)": "Ga at 2.30 Å (4 O)", "Bader_charge_e": -0.09, "spin": 0.86}, {"atom": "O", "its_metals_(and_how_many_O_each_has)": "Ga at 2.34 Å (4 O)", "Bader_charge_e": -0.11, "spin": 0.83}]}, "end_over_the_start_eV": {"r²SCAN": 1.18, "HSE06": 1.35, "DD-PBE0": 1.41, "HISS": 1.73, "HSE06, relaxed": 1.34}, "barrier_eV": {"r²SCAN": 1.94, "HSE06": 2.11, "DD-PBE0": 2.16, "HISS": 2.48, "HSE06, relaxed": 2.09}, "barrier's_range_across_methods": {"eV": 0.54, "percent_of_their_mean": 25}, "zero-point_change_eV": -0.05, "rates": {"100 °C": {"prefactor_THz": 8.6, "log10_of_the_rate_per_second": {"r²SCAN": -13.3, "HSE06": -15.5, "DD-PBE0": -16.3, "HISS": -20.5, "HSE06, relaxed": -15.3}, "range_in_decades": 7.2}, "250 °C": {"prefactor_THz": 6.4, "log10_of_the_rate_per_second": {"r²SCAN": -5.9, "HSE06": -7.5, "DD-PBE0": -8.0, "HISS": -11.0, "HSE06, relaxed": -7.3}, "range_in_decades": 5.2}, "400 °C": {"prefactor_THz": 5.6, "log10_of_the_rate_per_second": {"r²SCAN": -1.8, "HSE06": -3.0, "DD-PBE0": -3.4, "HISS": -5.8, "HSE06, relaxed": -2.9}, "range_in_decades": 4.0}}}], "notes": ["r²SCAN's search found a way at about 1.08 eV on which its charge or spin doesn't stay in place, and which isn't counted.", "r²SCAN's search also met a minimum 0.27 eV under the start, with the defect 5.4 Å away and 3 of the atoms moved by over 0.5 Å.", "In r²SCAN, HSE06, DD-PBE0, HISS and relaxed HSE06, another charge's lowest form lies under the top of every hop that was found, so it may sooner change its charge in a film that has free electrons. Doing so in place may take more."]}], "note_on_the_runs": "A run of rough relaxations has up to four, with the time of all and the steps of the longest.", "run_times": ["rough r²SCAN relaxations of a search, in our DFT code, 3 runs (182 atoms): 1,140 to 2,386 s each on 8 vCPUs (AMD EPYC, Intel Xeon).", "rough r²SCAN bands, with their saddles and descents, in our DFT code, 7 runs (182 atoms): 1,300 to 13,412 s each on 8 vCPUs (AMD EPYC, Intel Xeon).", "r²SCAN saddle search and single point, in our DFT code (182 atoms): 677 s on 16 vCPUs (AMD EPYC).", "single points in HSE06, DD-PBE0, HISS, with the search for lower states, in our DFT code, 2 runs (182 atoms): 268 to 294 s each on one H100.", "HSE06 saddle search and single point, in our DFT code (182 atoms): 181 s on one H100.", "r²SCAN relaxation and single point, in our DFT code (182 atoms): 2,069 s on 16 vCPUs (Intel Xeon).", "HSE06 relaxation and single point, in our DFT code (182 atoms): 95 s on one H100.", "the whole cell's rough r²SCAN force constants, by finite differences, in our DFT code, 2 runs (182 atoms): 346 s each on one H100."]}